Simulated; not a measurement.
{"formula": "SrTa2F11", "space_group": "Ibam", "property": "orbital make-up of the electronic states", "method": {"name": "r²SCAN, with Löwdin's projections of the states", "program": "our DFT code", "known_error": "In our tests on 61 crystals, our DFT code and VASP agreed within 0.05 eV on a centre and 1 point on a share nine times in ten, but another choice of orbitals often changes a share by 10 to 60% of itself, and typically moves a centre by 0.1 eV, or by 0.3 for an early metal's d and 0.7 for a metal's p."}, "notes": ["Our DFT code projects the states on free atoms' orbitals, made orthogonal by Löwdin's method, and our own script averages over energy, so counts and shares are approximate.", "A shell's centre is the mean energy of the middle 80% of its filled states, over all its element's atoms, and its marks are the means around their 10% and 90% points. Its count includes its share of the bonds, so a formally empty shell has one too.", "What a shell has below the lowest energy that is counted, as in the 2s bands of N, O and F, is left out, so its count can be short.", "Energies are from the Fermi level, and states are counted down to −12 eV. A shell may have gaps between its marks, so its centre is a mean and needn't be a level. Weight in a distant band can pull a mark far out, and the centre too.", "Densities of states are of both spins, and are converged to about 5%, except beside narrow peaks and in dips. Those at the Fermi level are averaged over about 0.1 eV, so beside a steep edge they take in its tail.", "The rest of the states lies in shells that aren't named, such as most elements' outer s, or in no orbital, as between the atoms. Most metals' empty p shells aren't projected on, so their neighbours' counts and shares take in part of that weight.", "The empty d shell of Sr is projected on for the shares, and not for the counts.", "The d shell of Sr is wide enough to take in part of the neighbours' states, so its weight at the Fermi level can be too high.", "These states are calculated without spin–orbit coupling, which would split Ta 5d.", "The remaining notes are on the crystal's structure and ground state.", "Without a U, r²SCAN can turn an insulating oxide or halide with moments into a metal.", "r²SCAN can give a metal moments that are too large, or that the real one lacks, and can choose the wrong order."], "caution": "The crystal's structure or ground state is in some doubt; see the notes after the results.", "values": {"filled_shells": {"Ta 5d": {"electrons_per_atom": 2.2, "centre_eV": -8.12, "lower_mark_eV": -10.3, "upper_mark_eV": -0.3}, "F 2p": {"electrons_per_atom": 5.6, "centre_eV": -7.63, "lower_mark_eV": -9.6, "upper_mark_eV": -6.3}}, "states_at_the_fermi_level_per_eV_per_atom": 0.064, "mean_states_per_eV_per_atom_in_ranges_from_the_fermi_level": {"−1.5 to 0 eV": 0.048, "−0.3 to 0 eV": 0.12, "0 to 0.3 eV": 0.19, "0 to 1.5 eV": 0.36}, "shares_at_the_fermi_level_percent": {"Ta 5d": 76, "F 2p": 19, "the rest": 4}, "states_at_the_fermi_level_per_eV_per_atom_of_its_element": {"Sr 4d": 0.004, "Ta 5d": 0.34, "F 2p": 0.016}}, "structure": {"cell": {"a": 7.664, "b": 9.99, "c": 11.226}, "sites": [["Sr", "4a", 0, 0, 0.25], ["Ta", "8j", 0.1314, 0.3202, 0], ["F", "4d", 0.5, 0, 0], ["F", "8j", 0.1358, 0.7169, 0], ["F", "16k", 0.0965, 0.1922, 0.128], ["F", "16k", 0.2445, 0.076, 0.3803]], "relaxed_in": "r²SCAN", "starting_structure": "a guess, made by putting other elements into a known structure and scaling its cell"}, "ground_state": {"method": "r²SCAN", "program": "our DFT code", "energy_above_hull_meV_per_atom": 59, "magnetic_order": "ferromagnetic", "kind_of_order_is_decided_in_this_method": false}, "notes_on_the_results": {"notes": ["Within 1.5 eV of the Fermi level the density of states, per eV and atom and averaged over about 0.1 eV, is highest (0.70) at +0.75 eV. It stays above half of that from +0.58 to +1.13 eV. Unaveraged, it is under 0.002, as in a gap or a very light band, from about −5.97 to −0.57 eV.", "The remaining notes are on the crystal's structure and ground state.", "The magnetic order is undecided, since the lowest states are too close to rank with confidence."]}, "run_times": {"this_property": ["Our DFT code, r²SCAN single point with density of states, 2 runs (28 atoms, 6×6×6 k-mesh, 11×11×11 k-mesh for the density of states, spin-polarised): 2.9 to 3.5 min each on 16 vCPUs (AMD EPYC).", "Of these, the runs added for the analysis of the shells (methods run: r²SCAN) used 47 vCPU-minutes.", "Of these, the runs added for the analysis of the Fermi level (methods run: r²SCAN) used 55 vCPU-minutes.", "A calculation may also rest on runs that weren't added for it."]}}